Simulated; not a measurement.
{"formula": "FrRb3At4", "space_group": "Cmmm", "property": "relaxed structure and formation energy", "method": {"name": "r²SCAN+rVV10", "program": "our DFT code", "known_error": "On compounds with a large volume per atom in our tests, it missed measured formation enthalpies by 0.06 eV per atom and volumes by 1.7% on average."}, "notes": ["A learned potential took the relaxation's first steps, and DFT finished it. No distortion of lower symmetry was looked for, except any that an order of spins or orbitals brings, so the crystal may be unstable against one.", "The values with spin–orbit coupling rest on a further run, with no atom moved. All the others leave it out. In our tests on six compounds, our DFT code and VASP differed by 0.01 eV per atom on average in the coupling's effect on the formation energy.", "The hull is built from a list of measured and predicted phases of these elements, in the same method. Most of those were relaxed by a learned potential and then loosely by DFT, which in a few left the potential's cell as it was.", "A label such as Rb1 counts that element's sites, in the structure's order.", "Our list of phases has no other structure of this formula, so none was compared.", "Nearly all the compounds of At and Fr from which the hull is built are copies of like elements' compounds, so a missing competing phase is likelier than usual.", "Spin–orbit coupling, left out unless a result names it, is strong in At. In our r²SCAN tests it raised four astatides' formation energies by 0.2 eV per At atom, lowered KAtF₄'s by as much, and narrowed the astatides' gaps by up to 0.9 eV.", "Astatine and francium have no stable isotopes, so this crystal is radioactive.", "The gap in r²SCAN+rVV10 is typically 20 to 30% too narrow, by our tests.", "With spin–orbit coupling a gap in r²SCAN+rVV10 is usually too narrow, so it needn't be nearer the real one than the gap without."], "structure": {"cell": {"a": 10.786, "b": 15.213, "c": 5.363}, "sites": [["Fr", "2a", 0, 0, 0], ["Rb", "2b", 0.5, 0, 0], ["Rb", "4f", 0.25, 0.25, 0.5], ["At", "4h", 0.2639, 0, 0.5], ["At", "4i", 0, 0.2567, 0]], "relaxed_in": "r²SCAN+rVV10", "before_relaxation": {"source": "a guess, made by putting other elements into another crystal's structure, with its cell estimated from like compounds, by learned potentials and a fit to DFT's volumes", "space_group": "Cmmm", "cell": {"a": 10.992, "b": 15.541, "c": 5.478}, "sites": [["Fr", "2a", 0, 0, 0], ["Rb", "2b", 0.5, 0, 0], ["Rb", "4f", 0.25, 0.25, 0.5], ["At", "4h", 0.2618, 0, 0.5], ["At", "4i", 0, 0.2558, 0]]}}, "values": {"formation_energy_eV_per_atom": -1.504, "energy_above_hull_meV_per_atom": 22, "band_gap_eV": 3.44, "gap_is_direct": true, "least_direct_gap_eV": 3.44, "density_g_per_cm3": 4.98, "volume_Å3_per_atom": 55.0, "magnetic_order": "none", "formation_energy_with_spin_orbit_eV_per_atom": -1.396, "band_gap_with_spin_orbit_eV": 2.6, "least_direct_gap_with_spin_orbit_eV": 2.6, "dimensions_of_bonding": 3, "is_polar": false, "nearest_neighbours_Å": {"Rb–At": 3.7, "Fr–At": 3.91}, "neighbours": {"Fr": "6 At at 3.91 Å [FrAt₆ octahedron, angles 87 to 93°]", "Rb1": "6 At at 3.70 Å [RbAt₆ octahedron]", "Rb2": "6 At (4 at 3.80 and 2 at 3.81 Å) [RbAt₆ octahedron, angles 87 to 93°]", "At1": "4 Rb (2 at 3.70 and 2 at 3.81 Å) and 2 Fr at 3.91 Å", "At2": "5 Rb (1 at 3.70 and 4 at 3.80 Å) and 1 Fr at 3.91 Å"}, "lowest_mixture_of_other_formulas": [{"formula": "RbAt", "space_group": "Pm-3m", "share_of_atoms": 0.75, "formation_energy_eV_per_atom": -1.516, "structure_is_by_analogy": true}, {"formula": "FrAt", "space_group": "Pm-3m", "share_of_atoms": 0.25, "formation_energy_eV_per_atom": -1.557, "structure_is_by_analogy": true}], "energy_above_that_mixture_meV_per_atom": 22}, "notes_on_the_results": {"notes": ["The formation energy is relative to bcc Fr (a calculated form, as the solid has never been made), bcc Rb and solid At₂ (a calculated form, as the solid has never been made).", "The relaxed crystal is itself among the listed phases, one built by analogy with a form of CsRb₃I₄.", "No moments survive from a start with parallel spins.", "The band gap is direct, at Γ."]}, "run_times": {"relaxation_and_ground_state": ["The learned potential PET-MAD, first guess at the structure, which DFT may not use (8 atoms): 10 s on 4 vCPUs (Intel Xeon).", "Our DFT code, r²SCAN+rVV10 single point, 2 runs (8 atoms, 16 k-points): 39 s and 86 s (spin-polarised) on 4 vCPUs (Intel Xeon).", "Our DFT code, r²SCAN+rVV10 relaxation (8 atoms, 16 k-points, 17 steps): 8.3 min on 4 vCPUs (Intel Xeon).", "Our DFT code, r²SCAN+rVV10 relaxation (8 atoms, 96 k-points, 3 steps): 19 s on 16 vCPUs (AMD EPYC).", "Our DFT code, r²SCAN+rVV10 single point with band energies (8 atoms, 24 k-points, bands at 48 k-points): 9 s on 16 vCPUs (AMD EPYC).", "Our DFT code, r²SCAN+rVV10 single point with band energies (8 atoms, 24 k-points, bands at 4 k-points): 19 s on 4 vCPUs (Intel Xeon).", "Our DFT code, r²SCAN+rVV10+SOC single point with band energies, 2 runs (8 atoms, 16 k-points): 81 s (bands at 9 k-points) and 4.8 min (with a search for the band edges over many further k-points) on 16 vCPUs (Intel Xeon).", "Together these used 2.5 vCPU-hours."]}}